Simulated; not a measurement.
{"formula": "Li2PoO3", "space_group": "Cmme", "property": "orbital make-up of the electronic states", "method": {"name": "r²SCAN+rVV10, with Löwdin's projections of the states", "program": "our DFT code", "known_error": "In our tests on 61 crystals, our DFT code and VASP agreed within 0.05 eV on a centre and 1 point on a share nine times in ten, but another choice of orbitals often changes a share by 10 to 60% of itself, and typically moves a centre by 0.1 eV, or by 0.3 for an early metal's d and 0.7 for a metal's p."}, "notes": ["Our DFT code projects the states on free atoms' orbitals, made orthogonal by Löwdin's method, and our own script averages over energy, so counts and shares are approximate.", "A shell's centre is the mean energy of the middle 80% of its filled states, over all its element's atoms, and its marks are the means around their 10% and 90% points. Its count includes its share of the bonds, so a formally empty shell has one too.", "What a shell has below the lowest energy that is counted, as in the 2s bands of N, O and F, is left out, so its count can be short.", "Energies are from the valence-band top, and states are counted down to −12 eV. A shell may have gaps between its marks, so its centre is a mean and needn't be a level. Weight in a distant band can pull a mark far out, and the centre too.", "The shares of the highest filled and the lowest empty state are means over any states that are degenerate with them. Those within 0.3 eV can differ, since a flatter band nearby can outweigh that state.", "The rest of the states lies in shells that aren't named, such as most elements' outer s, or in no orbital, as between the atoms. Most metals' empty p shells aren't projected on, so their neighbours' counts and shares take in part of that weight.", "These states are calculated without spin–orbit coupling, which would split Po 6p.", "The remaining notes are on the crystal's structure and ground state.", "Nearly all the compounds of Po from which the hull is built are copies of like elements' compounds, so a missing competing phase is likelier than usual."], "caution": "The crystal's structure or ground state is in some doubt; see the notes after the results.", "values": {"filled_shells": {"Po 6p": {"electrons_per_atom": 1.9, "centre_eV": -3.83, "lower_mark_eV": -6.1, "upper_mark_eV": -1.7}, "O 2p": {"electrons_per_atom": 5.2, "centre_eV": -1.89, "lower_mark_eV": -4.3, "upper_mark_eV": -0.5}}, "shares_within_0.3_eV_of_the_valence_band_top_percent": {"O 2p": 86, "Po 6p": 5, "the rest": 8}, "shares_within_0.3_eV_of_the_conduction_band_bottom_percent": {"Po 6p": 42, "O 2p": 24, "the rest": 34}, "shares_of_the_highest_filled_state_percent": {"O 2p": 91, "Po 6p": 4, "the rest": 6}, "shares_of_the_lowest_empty_state_percent": {"Po 6p": 43, "O 2p": 22, "the rest": 34}}, "structure": {"cell": {"a": 4.333, "b": 10.099, "c": 8.029}, "sites": [["Li", "8m", 0, 0.0918, 0.1119], ["Po", "4g", 0, 0.25, 0.7095], ["O", "4g", 0, 0.25, 0.2676], ["O", "8m", 0, 0.101, 0.8673]], "relaxed_in": "r²SCAN+rVV10", "starting_structure": "a guess, made by putting other elements into another crystal's structure, with its cell estimated from like compounds, by learned potentials and a fit to DFT's volumes"}, "ground_state": {"method": "r²SCAN+rVV10", "program": "our DFT code", "energy_above_hull_meV_per_atom": 20, "magnetic_order": "none"}, "notes_on_the_results": {"notes": ["The remaining notes are on the crystal's structure and ground state.", "The crystal's relaxation began in space group C2/m with 12 atoms in the primitive cell, and ended within 0.03 Å of the higher symmetry of space group Cmme.", "The crystal lies 20 meV per atom above another structure of this formula, one built by analogy with a form of Li₂TeO₃, in space group C2/c.", "Spin–orbit coupling narrows the gap in r²SCAN+rVV10 little, if at all. In our tests on such compounds of Pb, Bi or Po, that gap was typically 20 to 30% narrower than HSE06's, which may itself be too wide."]}, "run_times": {"this_property": ["Our DFT code, r²SCAN+rVV10 single point with density of states (12 atoms, 147 k-points, 1,372-point k-mesh for the density of states): 39 s on 16 vCPUs (Intel Xeon)."]}}